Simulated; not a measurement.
{"formula": "K4Sr2SnP4", "space_group": "Cc", "property": "effective masses", "method": {"name": "r²SCAN+rVV10 without spin–orbit coupling or phonons, as the bare bands' conductivity masses, averaged over each edge's carriers at 300 K", "program": "The DFT code and BoltzTraP2 26.3.1", "known_error": "In our tests against HSE06 with spin–orbit coupling, r²SCAN's mean masses were 8% off for the electrons of 12 semiconductors and 13% off for the holes of nine, which were mostly too light."}, "notes": ["A carrier's mass is the harmonic mean over directions.", "The distance to the next band is the least at one k-point, among the states within 0.1 eV of the edge.", "The remaining notes are on the crystal's structure and ground state.", "The gap in r²SCAN+rVV10 is typically 20 to 30% too narrow, by our tests."], "values": {"electron_mass_mₑ": 0.33, "electron_masses_by_direction_mₑ": {"at 10° from the normal to the bc plane": 0.28, "along b": 0.32, "at 10° from c": 0.39}, "electron_density_of_states_mass_mₑ": 0.31, "effective_density_of_conduction_states_at_300_K_per_cm3": 4.2e+18, "conduction_bottom_at": "Γ", "distance_to_the_next_conduction_band_eV": 0.98, "hole_mass_mₑ": 1.1, "hole_masses_by_direction_mₑ": {"at 5° from the normal to the ab plane": 0.46, "along b": 3.0, "at 5° from a": 4.0}, "hole_density_of_states_mass_mₑ": 1.5, "effective_density_of_valence_states_at_300_K_per_cm3": 4.8e+19, "valence_top_at": "Γ", "distance_to_the_next_valence_band_eV": 0.07}, "structure": {"cell": {"a": 10.172, "b": 17.504, "c": 7.516, "beta": 93.62}, "sites": [["K", "4a", 0, 0.0716, 0], ["K", "4a", 0.0144, 0.2649, 0.8516], ["K", "4a", 0.0907, 0.4269, 0.5687], ["K", "4a", 0.297, 0.3541, 0.0408], ["Sr", "4a", 0.097, 0.233, 0.3435], ["Sr", "4a", 0.3037, 0.0254, 0.3562], ["Sn", "4a", 0.2995, 0.1654, 0.7382], ["P", "4a", 0.0043, 0.4055, 0.152], ["P", "4a", 0.1014, 0.0942, 0.5967], ["P", "4a", 0.2896, 0.1575, 0.0773], ["P", "4a", 0.3064, 0.3008, 0.6288]], "relaxed_in": "r²SCAN+rVV10", "starting_structure": "a guess, made by putting other elements into another crystal's structure, and relaxing or resizing it with learned potentials"}, "ground_state": {"method": "r²SCAN+rVV10", "program": "dft", "energy_above_hull_meV_per_atom": 0, "magnetic_order": "none"}, "run_times": {"this_property": ["r²SCAN+rVV10 single point with band energies, 6 runs (22 atoms, 16 k-points): from 39 s (bands at 27 k-points) to 2.5 min (bands at 320 k-points) on 16 vCPUs, summing to 8.6 min.", "BoltzTraP2, band interpolation and Boltzmann transport (22 atoms, 9 bands, 545 irreducible k-points): 19 s on 4 vCPUs (AMD EPYC).", "Together these used 2.3 vCPU-hours."]}}